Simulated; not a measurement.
{"formula": "SrNi2S4", "space_group": "P2_1/m", "property": "Seebeck coefficient against doping and temperature", "of": {"carriers": "holes"}, "method": {"name": "Boltzmann equation at a constant relaxation time, on r²SCAN's bands with spin–orbit coupling", "program": "The DFT code and BoltzTraP2 26.3.1", "known_error": "In our tests on 18 doped crystals with gaps under 1 eV in r²SCAN, it missed 76 measured coefficients by 24 μV/K in the median, and nine in ten by under 100."}, "notes": ["BoltzTraP2 interpolated the bands from 173 k-points that symmetry leaves distinct, and misses further points near the edges by about 1 meV.", "Each mass is that of one parabolic band with as many holes and the same conductivity or Seebeck coefficient. Those are of the holes alone, and count the undoped crystal's own among them.", "The values without an axis are for grains of all orientations side by side. In so low a symmetry the axes are the conductivity's principal ones, which are found anew at each doping and temperature.", "While one sign of carrier conducts, the coefficient depends on how the relaxation time changes with energy, and not on its length. The second set of values has scattering in proportion to the density of states, which in doped crystals missed measurements by more, nearly always falling short, and sometimes had the wrong sign.", "Doping only moves the Fermi level in the static crystal's bands, which is crude at 10²¹ per cm³. Phonon drag and polarons are left out, and whether the crystal can be so doped or so heated isn't calculated."], "caution": "Some of these results are doubtful; see the notes after them.", "values": {"net_doping_per_cm3": [1e+18, 1e+19, 1e+20, 1e+21], "seebeck_coefficient_microvolt_per_K": {"300 K": [719, 521, 327, 150], "600 K": [-65, 576, 406, 211], "900 K": [-347, -242, 372, 252]}, "seebeck_coefficient_with_scattering_by_density_of_states_microvolt_per_K": {"300 K": [628, 430, 238, 81], "600 K": [-612, 252, 340, 156], "900 K": [-406, -434, -122, 200]}, "seebeck_coefficient_by_axis_microvolt_per_K": {"best conducting": {"300 K": [732, 534, 337, 154], "600 K": [-212, 590, 406, 210], "900 K": [-377, -303, 407, 248]}, "second": {"300 K": [714, 516, 324, 160], "600 K": [200, 573, 416, 224], "900 K": [-377, -70, 359, 268]}, "third": {"300 K": [706, 508, 312, 130], "600 K": [-115, 551, 385, 190], "900 K": [-244, -295, 325, 226]}}, "conductivity_over_relaxation_time_1e18_per_ohm_m_s": {"300 K": [0.0059, 0.059, 0.58, 5.1], "600 K": [0.01, 0.038, 0.37, 3.4], "900 K": [0.24, 0.17, 0.29, 2.5]}, "conductivity_over_relaxation_time_by_axis_1e18_per_ohm_m_s": {"best conducting": {"300 K": [0.0071, 0.071, 0.71, 6.6], "600 K": [0.015, 0.048, 0.47, 4.3], "900 K": [0.38, 0.26, 0.35, 3.1]}, "second": {"300 K": [0.0063, 0.063, 0.61, 5.3], "600 K": [0.0094, 0.043, 0.41, 3.8], "900 K": [0.17, 0.13, 0.35, 3.0]}, "third": {"300 K": [0.0042, 0.042, 0.41, 3.4], "600 K": [0.007, 0.024, 0.23, 2.0], "900 K": [0.16, 0.12, 0.17, 1.4]}}, "undoped_seebeck_coefficient_microvolt_per_K": {"600 K": -473, "900 K": -353}, "undoped_seebeck_coefficient_with_scattering_by_density_of_states_microvolt_per_K": {"600 K": -598, "900 K": -402}, "undoped_seebeck_coefficient_by_axis_microvolt_per_K": {"best conducting": {"600 K": -527, "900 K": -380}, "second": {"600 K": -323, "900 K": -381}, "third": {"600 K": -500, "900 K": -258}}, "undoped_conductivity_over_relaxation_time_1e18_per_ohm_m_s": {"600 K": 0.016, "900 K": 0.25}, "undoped_conductivity_over_relaxation_time_by_axis_1e18_per_ohm_m_s": {"best conducting": {"600 K": 0.025, "900 K": 0.4}, "second": {"600 K": 0.011, "900 K": 0.18}, "third": {"600 K": 0.011, "900 K": 0.17}}, "undoped_carriers_of_each_sign_per_cm3": {"600 K": 5e+17, "900 K": 8.7e+18}, "fermi_level_below_the_valence_band_top_eV": {"300 K": [-0.15, -0.09, -0.03, 0.05], "600 K": [-0.36, -0.25, -0.13, 0.0], "900 K": [-0.44, -0.4, -0.26, -0.07]}, "conductivity_mass_in_electron_masses": {"300 K": [4.8, 4.8, 4.9, 5.5], "600 K": [7.5, 7.5, 7.6, 8.3], "900 K": [11, 11, 11, 11]}, "seebeck_mass_in_electron_masses": {"300 K": [5.7, 5.8, 5.8, 6.1], "600 K": [5.5, 5.5, 5.4, 5.3], "900 K": [5.1, 5.1, 5.1, 5.0]}, "highest_power_factor_over_relaxation_time_1e10_W_per_m_K2_s": {"300 K": 12, "600 K": 15, "900 K": 16}, "doping_at_that_power_factor_per_cm3": {"300 K": 9e+20, "600 K": 1e+21, "900 K": 1e+21}, "seebeck_coefficient_at_that_power_factor_microvolt_per_K": {"300 K": 162, "600 K": 211, "900 K": 252}, "gap_of_these_bands_eV": 0.68}, "structure": {"cell": {"a": 6.291, "b": 6.437, "c": 6.968, "beta": 107.98}, "sites": [["Sr", "2e", 0.2984, 0.25, 0.5007], ["Ni", "2a", 0, 0, 0], ["Ni", "2e", 0.5159, 0.25, 0.0066], ["S", "2e", 0.0369, 0.25, 0.7966], ["S", "2e", 0.8018, 0.25, 0.5048], ["S", "4f", 0.3636, 0.0065, 0.1384]], "relaxed_in": "r²SCAN", "starting_structure": "a guess, made by putting other elements into a known structure and scaling its cell"}, "ground_state": {"method": "r²SCAN", "program": "dft", "energy_above_hull_meV_per_atom": 86, "magnetic_order": "none"}, "notes_on_the_results": {"notes": ["The undoped crystal's own electrons and holes change the coefficient by 10 μV/K or more up to 10¹⁹ per cm³ at 600 K and up to 10²⁰ at 900 K, and the second set's often at heavier doping and lower temperature too. Those values, of which some even have their sign reversed, hang on the gap, and on giving electrons and holes the same relaxation time. r²SCAN usually makes a gap too narrow.", "The bands have a gap of 0.68 eV, against a gap of 0.68 eV without spin–orbit coupling.", "Within 0.3 eV of their top, the valence bands have maxima at the zone-boundary point k = (0.5, 0, 0) (one valley), at the zone-boundary point k = (0.5, 0, 0) (one valley, 0.06 eV lower), at the zone-boundary point k = (0.5, 0.5, −0.5) (one valley, 0.13 eV lower), at a point near k = (0.5, 0, −0.28) (2 valleys, 0.24 eV lower) and further off at other points. Here k is in the reciprocal axes of the conventional cell. Valleys with a barrier of under 15 meV between them count as one.", "The undoped values hang on the gap, and the coefficient above all on the assumption that electrons and holes have the same relaxation time. At 300 K the gap is too wide for the sums to give them.", "The highest power factor is sought among the dopings of 10¹⁷ to 10²¹ per cm³ that give the coefficient the carriers' own sign, and leave the Fermi level within 0.5 eV of the gap. At 600 and 900 K it is still rising at one of those limits.", "The remaining notes are on the crystal's structure and ground state.", "At its size, the gap in r²SCAN is typically 20 to 40% too narrow, by our tests, and can be under half the real one."]}, "run_times": {"this_property": ["r²SCAN+SOC single point with band energies, 3 runs (14 atoms, 72 k-points): from 18 s (bands at 26 k-points) to 63 s (bands at 135 k-points) on 16 vCPUs (Intel Xeon), summing to 1.9 min.", "BoltzTraP2, band interpolation and Boltzmann transport (14 atoms, 18 bands, 173 irreducible k-points): 5 s on 4 vCPUs (AMD EPYC).", "BoltzTraP2, band interpolation and search for valleys (14 atoms, 18 bands, 173 irreducible k-points): 2 s on 4 vCPUs (AMD EPYC).", "Together these used 31 vCPU-minutes."]}}